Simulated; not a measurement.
{"formula": "Ra2GdSbO6", "space_group": "Fm-3m", "property": "refractive index and optical absorption", "method": {"name": "r²SCAN by independent particles, moved to HSE06's gap, without excitons, local fields, phonons or spin–orbit coupling", "program": "dft", "known_error": "We have no test on magnets, and in our tests on 54 other crystals with direct gaps over 1.2 eV, it missed the refractive index measured below the gap by 3% on average."}, "notes": ["In a magnet one shift for all transitions is crude, and those within an ion's own shell, which colour many such crystals, are missing. If p, d or f levels of Sb form a band edge, spin–orbit coupling mixes them, which can brighten a weak or forbidden transition, though not one that parity forbids. r²SCAN misplaces the f levels of Gd, so the transitions from or to them are unreliable.", "The remaining notes are on the crystal's structure and ground state.", "Nearly all the compounds of Ra from which the hull is built are copies of like elements' compounds, so a missing competing phase is likelier than usual.", "The gap in r²SCAN is typically 20 to 30% too narrow, by our tests.", "r²SCAN can choose the wrong magnetic order, or give one to a crystal that really has none."], "caution": "The crystal's structure or ground state is in some doubt; see the notes after the results.", "values": {"refractive_index_at_long_wavelengths": 1.97, "electronic_permittivity": 3.89, "refractive_index_at_589_nm": 2.0, "abbe_number": 44, "onset_of_direct_absorption_at_1_per_μm_eV": 5.46, "onset_above_band_gap_eV": 0.21, "onset_of_direct_absorption_at_10_per_μm_eV": 6.12, "direct_absorption_at_589_nm_per_μm": 0, "efficiency_of_an_ideal_solar_cell_0.5_μm_thick_by_direct_absorption_percent": 0.0}, "structure": {"cell": {"a": 8.578}, "sites": [["Ra", "8c", 0.25, 0.25, 0.25], ["Gd", "4a", 0, 0, 0], ["Sb", "4b", 0.5, 0.5, 0.5], ["O", "24e", 0.2661, 0, 0]], "relaxed_in": "r²SCAN", "starting_structure": "a guess, made by putting other elements into another crystal's structure, with its cell estimated from like compounds, by learned potentials and a fit to DFT's volumes"}, "ground_state": {"method": "r²SCAN", "program": "dft", "energy_above_hull_meV_per_atom": 0, "magnetic_order": "ferromagnetic", "kind_of_order_is_decided_in_this_method": false}, "notes_on_the_results": {"notes": ["Every transition is moved up by 0.96 eV, which makes the least direct gap 5.25 eV, as in HSE06. That is also its band gap.", "The transition across r²SCAN's least direct gap, at Γ, is forbidden or nearly so: its Kane energy 2|p|²/m is under 0.01 eV. The first transition at that point whose mean Kane energy is 1 eV or more lies 0.18 eV higher.", "Up to 12 eV, the mean ε₂, smoothed by 0.1 eV, has peaks of 4.1 at 7.2 eV and 6.0 at 9.4 eV.", "The onsets share the error of HSE06's gap. In our tests on crystals other than halides to which it gave 4 to 6 eV, HSE06 missed 14 measured band gaps by 0.4 eV on average, nearly always too narrow, and 28 edges of absorption by as much, either way.", "The remaining notes are on the crystal's structure and ground state.", "The magnetic order is undecided, since the lowest states are too close to rank with confidence.", "The gap depends on the order: in r²SCAN and on the same k-points, another state, with opposed spins and no net moment, has a gap that is 0.09 eV wider."]}, "run_times": {"this_property": ["HSE06 single point with band energies (10 atoms, 3×3×3 k-mesh, bands at 3 k-points, spin-polarised): 23 s on 16 vCPUs (Intel Xeon).", "r²SCAN single point with independent-particle optics, 2 runs (10 atoms, 6×6×6 k-mesh, spin-polarised): 39 s (1 k-point for the optics, 41 empty bands) and 3.9 min (56 empty bands, k·p interpolation between the k-points) on 4 vCPUs (Intel Xeon).", "Together these used 24 vCPU-minutes."]}}